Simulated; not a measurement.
{"film": "amorphous In–Ga–Zn oxide (In:Ga:Zn = 3:2:1)", "defect": "an oxygen vacancy", "series": "Oxygen vacancies in amorphous In–Ga–Zn oxide (In:Ga:Zn = 3:2:1), from site to site", "method": "Plane-wave PAW DFT in our DFT code, at the one k-point (¼, ¼, ¼) and at the film's own fixed lattice. r²SCAN found the structures, with the middle of a smooth cutoff at 330 eV in the searches and then at 540 eV. HSE06, DD-PBE0 and HISS are single points at those structures, at 510 eV. DD-PBE0 has 1/ε∞ = 0.267 of exact exchange, by the film's calculated ε∞, and HISS is a double range-separated hybrid. An even number of electrons was relaxed without spin, and then tested for a lower magnetic state in r²SCAN, but in the hybrids only at saddles with a narrow gap. \"HSE06, relaxed\" is no single point, but has each structure converged again in HSE06. At each charge DFT relaxed starting structures about the site, and for a full shell that stayed there a learned potential proposed more. The lowest form at the site was taken, which needn't be the lowest in the cell. Where hops were searched, it then settled, step by step, into any lower minimum that it reaches with its electrons kept, either over less than 0.2 eV or, if that minimum is no hop away, by a way no higher than its lowest hop. Values are for the settled form unless they say otherwise. A vacancy lies at that O site of the perfect film which is left over when all O are matched to those by the least movement, so it can move while trapped electrons stay on some of the same metals. An ionised one often settles at another site, and its main level then includes that move. Annealing, which wasn't done, would let an ionised one find lower sites and the glass close up further about it, and so raise its levels. A hop moves an O or H by over 1.5 Å to another site, or changes what an H is bonded to. It keeps any trapped electrons at every minimum and saddle on its way, and in r²SCAN has a barrier back of at least 0.15 eV. Its barrier is r²SCAN's highest saddle over the start, with no zero-point energy or correction for images. Where it has several, those within 0.1 eV of that one were tested too, and some lower ones, as where its prefactor is large. Its rate adds the waiting time over any of them that lengthens the wait by a quarter or more in some method. An untested one may still be the slowest. A rate is along that one way, and counts no time in any minimum but the start. A hop's end may fall further. A single hop may be undone, so these aren't the activation energies of diffusion. Climbing-image nudged elastic bands (NEBs) ran towards the likeliest neighbouring minima. A saddle was sought at each hump, and any that converged was relaxed down both sides, until saddles, or NEBs with no hump, joined the two ends, or a few rounds had run. The lowest hops found are given, with each sort of end in turn. Rates are from harmonic transition-state theory with quantum modes and no thermal expansion, times Skodje and Truhlar's tunnelling factor for a parabolic barrier. A prefactor is one saddle's rate divided by exp(−barrier/kT), so it includes the zero-point energy, which the barrier leaves out. Every method's rate has r²SCAN's prefactor, in which any other mode within 15 cm⁻¹ of zero counts as 15. The modes are the whole cell's, at the lower cutoff. Structures and charges are r²SCAN's. In, Ga and Zn count as bonded to O within 2.65, 2.35 and 2.5 Å, and to H within 2.45, 2.2 and 2.25. A bond to O is broken or made if it passes that by 0.15 Å on both sides. Coordinates are in Å from the O, the vacant site, the H or the middle of two H.", "film's_making": "The film is modelled by 8 cubic, periodic and stoichiometric cells of 174 atoms, with no surface and no hydrogen of their own. A learned potential cooled each from a melt, at 10 K/ps from 1,900 to 700 K, at no pressure. r²SCAN relaxed the cells to zero pressure, though a cube keeps a shear stress of about 1 GPa, and aged them: it put a vacancy (neutral, and +2) or a proton at each O, or a hydride beside each metal atom, relaxed, undid that and relaxed again, and kept any form that was over 0.04 eV lower with no O–O or metal–metal bond. A wider search can still find lower ones. A sputtered or ALD film isn't made so, and its structure may differ.", "known_errors": "At 34 sites r²SCAN's search was repeated with twice the effort and another seed. Of their 50 lowest barriers, 37 stayed within 0.05 eV. The rest moved by a median of 24%, and three several-fold, mostly as the defect began in another form. At the full cutoff and with opposite finite differences, 12 hops' r²SCAN prefactors moved by 0.08 of a decade (root mean square; 20%), but the harmonic approximation itself wasn't tested. Converged again in cells eight times as large, in r²SCAN at the lower cutoff, 61 barriers moved by 0.10 eV (root mean square; 12% of their mean), and most where the defect rearranges the film widely. Nine more had saddles whose filled level lay over r²SCAN's conduction edge or within 0.3 eV of it, and at least four of those ionised. Even with their electrons kept at the defect, the nine fell by 25% on average (17% in HSE06 at those structures), and two by over 75%. At the same structures, 31 r²SCAN barriers differed in VASP by 0.05 eV (root mean square; 6%). Against the RPA at the same structures, 36 barriers of defects with H were on average 12% lower in r²SCAN, and 7 to 8% in HSE06 and DD-PBE0, while HISS's scattered by 12%. For 24 of bare vacancies, the root mean square difference was 5% in HSE06 and DD-PBE0, 10% in r²SCAN and 14% in HISS. ", "lab_check": "We found no measured barrier or rate that is known to be this defect's, so these values are unchecked. Models of films' anneals and transistors' drift that were built on like calculations have missed their tests against measurements.", "cell": {"atoms": "In36 Ga24 Zn12 O102", "side_Å": 12.99, "film's_density_g/cm³": 6.15}, "site": "cell 3, site 118 (In2Ga2), an O that was chosen at random, apart from its cell's others", "charges": [{"charge": "+2", "start": {"vacant_O_site_in_the_perfect_film,_which_isn't_the_chosen_one": {"its_metals_(and_how_many_O_each_has)": "Ga at 1.96 Å (5 O), Zn at 1.97 Å (4 O), Zn at 2.04 Å (5 O), In at 2.32 Å (6 O)", "Bader_charge_e": -1.3, "electron's_potential_energy_over_the_mean_at_O_eV": 0.58}}, "search": "30 relaxations at neighbouring places, 78 NEBs and 87 saddles, after pooling with another search in this cell", "hops": [{"hop": "the vacancy moves", "saddles_on_the_way": 6, "at_the_highest": "a rearrangement on the way", "film's_change": {"furthest_move": "O by 2.69 Å", "move_over_0.5_Å": "9 O and 2 Ga", "bonds_broken": "7 In–O, 5 Ga–O and 3 Zn–O", "bonds_made": "3 In–O, 5 Ga–O and 4 Zn–O"}, "saddle": {"its_unstable_mode_moves_most": "O", "moving_O's_metals": "Zn at 1.90 Å (4 O), Zn at 1.93 Å (4 O), In at 2.17 Å (6 O)", "atoms_within_3.5_Å_of_the_moving_O_xyz": "O 0.00 0.00 0.00; Zn 0.78 0.96 -1.44; Zn -1.46 -1.11 -0.60; In 1.45 0.49 1.53; O -0.12 -2.59 0.50; O 1.74 2.05 0.00; O -1.05 -0.56 -2.46; Zn -1.94 0.84 1.79; O -0.29 1.72 2.23; Ga 1.25 -2.63 -0.72; O 1.01 -1.22 2.70; Ga -0.58 -2.15 2.43; O -1.96 -0.94 2.53; O -0.20 2.68 -2.10; In 0.16 3.30 0.84", "imaginary_wavenumber_cm⁻¹": 119}, "end": {"metals_about_the_emptied_site": "InGa2"}, "end_over_the_start_eV": {"r²SCAN": 0.25, "HSE06": 0.35, "DD-PBE0": 0.37, "HISS": 0.52, "HSE06, relaxed": 0.34}, "barrier_eV": {"r²SCAN": 1.25, "HSE06": 1.37, "DD-PBE0": 1.4, "HISS": 1.57, "HSE06, relaxed": 1.36}, "barrier's_range_across_methods": {"eV": 0.32, "percent_of_their_mean": 23}, "zero-point_change_eV": -0.05, "other_saddles_that_slow_it": [{"over_r²SCAN's_highest_eV": {"r²SCAN": -0.02, "HSE06": -0.05, "DD-PBE0": -0.06, "HISS": -0.11}, "imaginary_wavenumber_cm⁻¹": 90, "zero-point_change_eV": -0.03, "prefactor_THz": {"100 °C": 160.0, "250 °C": 160.0, "400 °C": 160.0}}], "rates": {"100 °C": {"prefactor_THz": 470.0, "log10_of_the_rate_per_second": {"r²SCAN": -2.6, "HSE06": -4.1, "DD-PBE0": -4.4, "HISS": -6.6, "HSE06, relaxed": -3.9}, "range_in_decades": 3.9}, "250 °C": {"prefactor_THz": 440.0, "log10_of_the_rate_per_second": {"r²SCAN": 2.2, "HSE06": 1.1, "DD-PBE0": 0.9, "HISS": -0.6, "HSE06, relaxed": 1.3}, "range_in_decades": 2.7}, "400 °C": {"prefactor_THz": 430.0, "log10_of_the_rate_per_second": {"r²SCAN": 4.8, "HSE06": 4.0, "DD-PBE0": 3.8, "HISS": 2.7, "HSE06, relaxed": 4.2}, "range_in_decades": 2.1}}, "notes": ["Its rates count the other saddle given too, while the barrier and the prefactor beside them are those of r²SCAN's highest alone. A height over it is from single points at both saddles, as the search left them, with spin tested only at a narrow gap. Relaxed HSE06 takes HSE06's."]}, {"hop": "the vacancy moves", "saddles_on_the_way": 5, "at_the_highest": "a rearrangement on the way", "film's_change": {"furthest_move": "O by 2.65 Å", "move_over_0.5_Å": "4 O, 1 In and 1 Zn", "bonds_broken": "7 In–O and 1 Ga–O", "bonds_made": "3 In–O, 2 Ga–O and 1 Zn–O"}, "saddle": {"its_unstable_mode_moves_most": "Ga", "moving_O's_metals": "Ga at 1.90 Å (5 O), In at 2.11 Å (5 O), In at 2.44 Å (5 O)", "atoms_within_3.5_Å_of_the_moving_O_xyz": "O 0.00 0.00 0.00; Ga 1.59 0.55 -0.90; In -0.30 0.52 2.02; In -1.60 0.85 -1.63; Ga -0.77 -2.25 -0.84; O 0.37 1.34 -2.32; O -1.20 -1.18 -2.27; O 3.03 -0.37 0.24; O 2.20 -0.73 -2.14; O -2.27 0.10 2.34; O -2.06 -2.52 0.46; O 0.07 2.63 1.99; O 0.52 -1.36 3.01; In 2.41 -1.08 2.10; O -3.32 0.32 -0.55; O 0.81 -3.06 -1.19; O 1.77 0.86 2.83", "imaginary_wavenumber_cm⁻¹": 123}, "end": {"metals_about_the_emptied_site": "In3Ga"}, "end_over_the_start_eV": {"r²SCAN": 1.09, "HSE06": 1.1, "DD-PBE0": 1.11, "HISS": 1.24, "HSE06, relaxed": 1.1}, "barrier_eV": {"r²SCAN": 1.5, "HSE06": 1.51, "DD-PBE0": 1.53, "HISS": 1.69, "HSE06, relaxed": 1.51}, "barrier's_range_across_methods": {"eV": 0.19, "percent_of_their_mean": 12}, "zero-point_change_eV": -0.04, "other_saddles_that_slow_it": [{"over_r²SCAN's_highest_eV": {"r²SCAN": -0.18, "HSE06": -0.24, "DD-PBE0": -0.25, "HISS": -0.36}, "imaginary_wavenumber_cm⁻¹": 60, "zero-point_change_eV": 0.01, "prefactor_THz": {"100 °C": 22.0, "250 °C": 25.0, "400 °C": 27.0}}], "rates": {"100 °C": {"prefactor_THz": 270.0, "log10_of_the_rate_per_second": {"r²SCAN": -5.8, "HSE06": -6.0, "DD-PBE0": -6.2, "HISS": -8.4, "HSE06, relaxed": -5.9}, "range_in_decades": 2.5}, "250 °C": {"prefactor_THz": 260.0, "log10_of_the_rate_per_second": {"r²SCAN": -0.1, "HSE06": -0.2, "DD-PBE0": -0.3, "HISS": -1.8, "HSE06, relaxed": -0.1}, "range_in_decades": 1.7}, "400 °C": {"prefactor_THz": 260.0, "log10_of_the_rate_per_second": {"r²SCAN": 3.0, "HSE06": 3.0, "DD-PBE0": 2.9, "HISS": 1.8, "HSE06, relaxed": 3.1}, "range_in_decades": 1.3}}, "notes": ["Its rates count the other saddle given too, while the barrier and the prefactor beside them are those of r²SCAN's highest alone. A height over it is from single points at both saddles, as the search left them, with spin tested only at a narrow gap. Relaxed HSE06 takes HSE06's."]}, {"hop": "the vacancy moves", "saddles_on_the_way": 1, "film's_change": {"furthest_move": "O by 3.33 Å", "move_over_0.5_Å": "4 O, 1 Ga and 1 Zn", "bonds_broken": "4 In–O, 2 Ga–O and 1 Zn–O", "bonds_made": "3 In–O, 1 Ga–O and 3 Zn–O"}, "saddle": {"its_unstable_mode_moves_most": "O", "moving_O's_metals": "Ga at 1.95 Å (6 O), In at 2.01 Å (5 O), Ga at 2.34 Å (5 O)", "atoms_within_3.5_Å_of_the_moving_O_xyz": "O 0.00 0.00 0.00; Ga -1.22 0.19 -1.51; In -0.41 -1.67 1.03; Ga 1.69 0.39 -1.57; O 0.20 1.43 -1.89; O -2.33 -1.25 -0.52; O -0.44 -1.19 -2.67; O 2.49 -1.16 -1.10; O 1.24 -1.53 2.37; In -3.14 0.00 0.99; Zn 3.06 -1.00 0.74; O 0.33 3.14 1.00; O -2.96 1.28 -0.80; O 2.59 0.77 1.93; Ga -0.74 2.39 2.27; O -2.11 -1.59 2.23", "imaginary_wavenumber_cm⁻¹": 94}, "end": {"metals_about_the_emptied_site": "In2GaZn"}, "end_over_the_start_eV": {"r²SCAN": 1.19, "HSE06": 1.25, "DD-PBE0": 1.27, "HISS": 1.44, "HSE06, relaxed": 1.24}, "barrier_eV": {"r²SCAN": 1.68, "HSE06": 1.75, "DD-PBE0": 1.78, "HISS": 1.98, "HSE06, relaxed": 1.75}, "barrier's_range_across_methods": {"eV": 0.3, "percent_of_their_mean": 17}, "zero-point_change_eV": -0.06, "rates": {"100 °C": {"prefactor_THz": 1300.0, "log10_of_the_rate_per_second": {"r²SCAN": -7.5, "HSE06": -8.5, "DD-PBE0": -8.9, "HISS": -11.6, "HSE06, relaxed": -8.5}, "range_in_decades": 4.1}, "250 °C": {"prefactor_THz": 1200.0, "log10_of_the_rate_per_second": {"r²SCAN": -1.1, "HSE06": -1.8, "DD-PBE0": -2.0, "HISS": -4.0, "HSE06, relaxed": -1.8}, "range_in_decades": 2.9}, "400 °C": {"prefactor_THz": 1100.0, "log10_of_the_rate_per_second": {"r²SCAN": 2.5, "HSE06": 2.0, "DD-PBE0": 1.7, "HISS": 0.2, "HSE06, relaxed": 2.0}, "range_in_decades": 2.3}}, "notes": ["Its prefactor is unusually large, as the modes are much softer at the saddle. The harmonic rate may be too high."]}, {"hop": "the vacancy moves", "saddles_on_the_way": 2, "film's_change": {"furthest_move": "O by 2.79 Å", "move_over_0.5_Å": "1 O, 1 Ga and 1 Zn", "bonds_broken": "2 In–O, 1 Ga–O and 1 Zn–O", "bonds_made": "1 In–O, 2 Ga–O and 1 Zn–O"}, "saddle": {"its_unstable_mode_moves_most": "O", "moving_O's_metals": "Zn at 1.88 Å (3 O), Zn at 1.99 Å (4 O), In at 2.26 Å (6 O)", "atoms_within_3.5_Å_of_the_moving_O_xyz": "O 0.00 0.00 0.00; Zn -0.61 -1.58 -0.80; Zn -0.83 0.00 1.80; In 1.05 1.97 0.37; Zn 1.97 -0.21 -1.58; O 1.01 0.94 2.25; O 0.52 -1.33 -2.37; Ga -2.37 1.55 -0.17; O 0.90 1.91 -1.94; O -2.75 0.13 0.92; O 2.85 0.67 -0.13; O -1.01 2.78 0.35; O -0.74 -1.78 2.57; In 2.69 -0.27 1.75; O -1.98 1.73 -2.02; In -0.04 0.53 -3.31; O -2.14 -2.58 -0.55", "imaginary_wavenumber_cm⁻¹": 88}, "end": {"metals_about_the_emptied_site": "InGaZn2"}, "end_over_the_start_eV": {"r²SCAN": 1.51, "HSE06": 1.53, "DD-PBE0": 1.54, "HISS": 1.66, "HSE06, relaxed": 1.5}, "barrier_eV": {"r²SCAN": 1.76, "HSE06": 1.77, "DD-PBE0": 1.77, "HISS": 1.85, "HSE06, relaxed": 1.73}, "barrier's_range_across_methods": {"eV": 0.12, "percent_of_their_mean": 7}, "zero-point_change_eV": -0.01, "rates": {"100 °C": {"prefactor_THz": 64.0, "log10_of_the_rate_per_second": {"r²SCAN": -10.0, "HSE06": -10.1, "DD-PBE0": -10.1, "HISS": -11.1, "HSE06, relaxed": -9.6}, "range_in_decades": 1.6}, "250 °C": {"prefactor_THz": 66.0, "log10_of_the_rate_per_second": {"r²SCAN": -3.2, "HSE06": -3.2, "DD-PBE0": -3.3, "HISS": -4.0, "HSE06, relaxed": -2.9}, "range_in_decades": 1.1}, "400 °C": {"prefactor_THz": 66.0, "log10_of_the_rate_per_second": {"r²SCAN": 0.6, "HSE06": 0.6, "DD-PBE0": 0.5, "HISS": 0.0, "HSE06, relaxed": 0.9}, "range_in_decades": 0.9}}}]}, {"charge": "0", "start": {"vacant_O_site_in_the_perfect_film,_which_isn't_the_chosen_one": {"its_metals_(and_how_many_O_each_has)": "Ga at 1.81 Å (4 O), Zn at 1.95 Å (4 O), In at 2.18 Å (6 O)", "Bader_charge_e": -1.31, "electron's_potential_energy_over_the_mean_at_O_eV": 0.01}, "trapped_electrons": {"of_the_highest_filled_level": "Ga with 3 O has 18% (and gains 0.58 e), In with 3 O has 16% (and gains 0.60 e)", "closest_of_those_metals": "Ga–In at 2.63 Å, against 3.29 in the perfect film"}}, "search": "14 relaxations at neighbouring places, 18 NEBs and 18 saddles", "ionising": "It can give electrons to the conduction band. In r²SCAN the lowest such way found has its top 0.85 eV over the start. That is only an upper bound, and has no rate, since the band lies well over its true edge at this k-point. That way is lower than any hop that was found at this charge, so in r²SCAN it would probably ionise first.", "hops": [{"hop": "the vacancy moves", "saddles_on_the_way": 1, "film's_change": {"furthest_move": "O by 2.79 Å", "move_over_0.5_Å": "3 O and 1 Ga", "bonds_broken": "3 In–O and 1 Ga–O", "bonds_made": "2 In–O, 1 Ga–O and 1 Zn–O"}, "saddle": {"its_unstable_mode_moves_most": "O", "moving_O's_metals": "Ga at 1.86 Å (5 O), In at 2.02 Å (5 O)", "atoms_within_3.5_Å_of_the_moving_O_xyz": "O 0.00 0.00 0.00; Ga 0.40 1.19 -1.37; In -0.49 -0.50 1.89; Ga 2.55 -0.47 0.01; O 2.01 -0.31 -1.78; O -0.16 2.76 -0.51; O -0.46 0.32 -2.77; Zn 0.47 -1.41 -2.42; O -0.69 -2.57 1.21; O 0.37 1.36 2.73; O 0.07 -2.91 -1.28; In -1.92 2.63 0.53; In 2.34 1.22 2.06; O 2.50 -2.26 0.61", "imaginary_wavenumber_cm⁻¹": 149}, "end": {"trapped_electrons": {"of_the_highest_filled_level": "In with 4 O has 19% (and gains 0.61 e), In with 4 O has 8% (and gains 0.25 e), In with 4 O has 8% (and gains 0.27 e)", "closest_of_those_metals": "In–In at 3.21 Å, against 3.24 in the perfect film"}, "metals_about_the_emptied_site": "In3Ga"}, "end_over_the_start_eV": {"r²SCAN": 0.03, "HSE06": 0.12, "DD-PBE0": 0.15, "HISS": 0.31, "HSE06, relaxed": 0.12}, "barrier_eV": {"r²SCAN": 1.29, "HSE06": 1.31, "DD-PBE0": 1.33, "HISS": 1.45, "HSE06, relaxed": 1.31}, "barrier's_range_across_methods": {"eV": 0.17, "percent_of_their_mean": 13}, "zero-point_change_eV": -0.04, "rates": {"100 °C": {"prefactor_THz": 12.0, "log10_of_the_rate_per_second": {"r²SCAN": -4.3, "HSE06": -4.7, "DD-PBE0": -4.9, "HISS": -6.6, "HSE06, relaxed": -4.7}, "range_in_decades": 2.3}, "250 °C": {"prefactor_THz": 10.0, "log10_of_the_rate_per_second": {"r²SCAN": 0.6, "HSE06": 0.4, "DD-PBE0": 0.2, "HISS": -1.0, "HSE06, relaxed": 0.4}, "range_in_decades": 1.6}, "400 °C": {"prefactor_THz": 9.8, "log10_of_the_rate_per_second": {"r²SCAN": 3.4, "HSE06": 3.1, "DD-PBE0": 3.0, "HISS": 2.1, "HSE06, relaxed": 3.2}, "range_in_decades": 1.3}}}]}], "note_on_the_runs": "A run of rough relaxations has up to four, with the time of all and the steps of the longest.", "run_times": ["rough r²SCAN relaxations of a search, in our DFT code, 14 runs (173 atoms): 68 to 436 s each on 8 vCPUs (AMD EPYC).", "rough r²SCAN bands, with their saddles and descents, in our DFT code, 96 runs (173 atoms): 88 to 1,950 s each on 8 vCPUs (AMD EPYC, Intel Xeon).", "a rough r²SCAN saddle and its descents, in our DFT code, 5 runs (173 atoms): 258 to 552 s each on 4 vCPUs (AMD EPYC, AMD EPYC 9755, Intel Xeon).", "r²SCAN saddle search and single point, in our DFT code, 6 runs (173 atoms): 210 to 419 s each on 8 vCPUs (AMD EPYC, AMD EPYC 9755).", "single points in HSE06, DD-PBE0, HISS, with the search for lower states, in our DFT code, 10 runs (173 atoms): 39 to 59 s each on one H100.", "HSE06 saddle search and single point, in our DFT code, 5 runs (173 atoms): 30 to 52 s each on one H100.", "r²SCAN relaxation and single point, in our DFT code, 5 runs (173 atoms): 159 to 617 s each on 8 vCPUs (AMD EPYC, AMD EPYC 9755, Intel Xeon).", "HSE06 relaxation and single point, in our DFT code, 5 runs (173 atoms): 23 to 37 s each on one H100.", "the whole cell's rough r²SCAN force constants, by finite differences, in our DFT code, 9 runs (173 atoms): 180 to 243 s each on one H100.", "single points in r²SCAN, HSE06, DD-PBE0, HISS, with the search for lower states, in our DFT code, 4 runs (173 atoms): 44 to 60 s each on one H100."]}